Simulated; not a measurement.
{"series": "Reactions with AlCl3 in the gas: exchange of ligands, by its Al–Cl, at a precursor's C2H5", "what_changes": "the precursor, which may be a fragment of one or the product of its earlier exchanges, and may never have been made", "about": "These values are gathered from the members' own records, and the series may have further members that aren't given here. A pair of members is compared in the methods that have both. The methods disagree on it if two put it in opposite orders, each by more than any stated margin, and it's otherwise too close to tell if one is within that margin. Signs are counted likewise. A percentage is null where the mean size is within the margin. Agreement between methods doesn't show that they're right.", "quantities": [{"quantity": "the reaction's enthalpy at 298 K, in kJ/mol", "methods_and_checks": ["Single points in def2-TZVPD in PySCF, on ωB97X-D3(BJ) structures (or in a few cases ωB97X-V's) that the learned potential OrbMol-v2 proposed, with harmonic thermal terms. Each is one reaction of free molecules in the gas, which was listed by rule, and the pair may react faster in another way. Against measurements on small molecules, ωB97M-V missed three of our five marks. Its reaction enthalpies are off by 7 kJ/mol on average (8%) in 27 cases with no transition metal, which passed, and by 20 (24%) in 14 with one, which missed. Its 16 rates of abstraction are off threefold on average, which passed. Its 12 other rates are off twentyfold, and their changes between like cases by 106%, which missed. The worst are its only two of transition metals: Ti(NMe2)4 with NH3 is ten million times too slow, for no known reason, and Fe(CO)4 with H2, which changes spin, 20,000 times too fast. Its 20 activation energies are off by 7 kJ/mol (42%), which missed. In that order CCSD(T), which lacks that Ti case, is off by 6%, 16%, elevenfold, eightfold and 21%. Four more cases have no calculated rate. Nearly all the rates are of silanes and germanes, and none is of Mo, W, Ru, Rh or Ir, nor of an exchange between centres, a silylation, an addition to an oxo or a transfer of O."], "members": [{"member": "Ga(C2H5)3 + AlCl3 → Ga(C2H5)2Cl + Al(C2H5)Cl2", "note": "Its own record has doubts.", "ωB97M-V": -15.3, "PW6B95-D3(BJ)": -18.7, "PBE0-D3(BJ)": -17.7, "r²SCAN-D4": -14.8}, {"member": "Ru(C2H5)Cp(CO)2 + AlCl3 → RuCpCl(CO)2 + Al(C2H5)Cl2 (Cp is cyclopentadienyl, C5H5)", "ωB97M-V": 46.1, "PW6B95-D3(BJ)": 48.3, "PBE0-D3(BJ)": 51.3, "r²SCAN-D4": 60.8}], "agreement": {"margin": 4.0, "all methods": {"on_each_member's_sign": {"agree": 2, "disagree": 0}, "on_each_pair's_order": {"agree": 1, "disagree": 0}}, "PW6B95-D3(BJ) against ωB97M-V": {"on_each_member's_sign": {"agree": 2, "disagree": 0}, "on_each_pair's_order": {"agree": 1, "disagree": 0}, "mean_difference": -0.6, "mean_absolute_difference_as_percent_of_the_mean_size": 9.1, "mean_absolute_difference_in_changes_between_members_as_percent_of_their_mean_size": 9.1}, "PBE0-D3(BJ) against ωB97M-V": {"on_each_member's_sign": {"agree": 2, "disagree": 0}, "on_each_pair's_order": {"agree": 1, "disagree": 0}, "mean_difference": 1.4, "mean_absolute_difference_as_percent_of_the_mean_size": 12.4, "mean_absolute_difference_in_changes_between_members_as_percent_of_their_mean_size": 12.4}, "r²SCAN-D4 against ωB97M-V": {"on_each_member's_sign": {"agree": 2, "disagree": 0}, "on_each_pair's_order": {"agree": 1, "disagree": 0}, "mean_difference": 7.6, "mean_absolute_difference_as_percent_of_the_mean_size": 24.8, "mean_absolute_difference_in_changes_between_members_as_percent_of_their_mean_size": 23.1}}}]}